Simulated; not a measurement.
{"formula": "CsHgAlF6", "space_group": "Imma", "property": "Bader charges", "method": {"name": "r²SCAN, with Bader's analysis of the density", "program": "our DFT code", "known_error": "In our tests on over 100 crystals, our DFT code's and VASP's mean charges of an element differed by 0.01 e in the median, and by about 0.3 e at most, in perchlorates, where our DFT code's match a calculation with all the electrons."}, "notes": ["Sites are numbered by element in the order of the structure's list, and are given only where an element's atoms differ by 0.05 e or more.", "A Bader charge is not an oxidation state: in a salt it's usually smaller, and in an alloy it also counts how the atoms share the space.", "Our own script averages the atoms' charges, and gives any maximum of the density on a bond between two like atoms of a non-metal or metalloid to those atoms.", "The values leave out spin–orbit coupling.", "The remaining notes are on the crystal's structure and ground state.", "The gap of a halide in r²SCAN is typically 25 to 35% too narrow, by our tests.", "With spin–orbit coupling a gap in r²SCAN is usually too narrow, so it needn't be nearer the real one than the gap without."], "caution": "The crystal's structure or ground state is in some doubt; see the notes after the results.", "values": {"mean_charges_e": {"Cs": 0.95, "Hg": 1.36, "Al": 2.64, "F": -0.82}, "charges_of_unlike_sites_e": {"F1": -0.69, "F2": -0.9, "F3": -0.84}, "mean_basin_volumes_Å3": {"Cs": 35.7, "Hg": 18.1, "Al": 3.0, "F": 14.5}}, "structure": {"cell": {"a": 7.695, "b": 7.279, "c": 10.292}, "sites": [["Cs", "4e", 0, 0.25, 0.6497], ["Hg", "4c", 0.25, 0.25, 0.25], ["Al", "4a", 0, 0, 0], ["F", "4e", 0, 0.25, 0.3553], ["F", "4e", 0, 0.25, 1.0121], ["F", "16j", 0.165, -0.0092, 0.1237]], "relaxed_in": "r²SCAN", "starting_structure": "a guess, made by putting other elements into a known structure and scaling its cell"}, "ground_state": {"method": "r²SCAN", "program": "our DFT code", "energy_above_hull_meV_per_atom": 0, "magnetic_order": "none"}, "notes_on_the_results": {"notes": ["The remaining notes are on the crystal's structure and ground state.", "The crystal's relaxation moved far from the starting structure."]}, "run_times": {"this_property": ["Our DFT code, r²SCAN single point with Bader charges (18 atoms, 5×5×5 k-mesh): 29 s on 4 vCPUs (Intel Xeon)."]}}